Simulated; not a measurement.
{"series": "On amorphous SiO₂ with 1.4 free OH per nm², HL hands one L to one Si atom, while the rest of it bonds to an O atom", "what_changes": "the ligand L", "about": "These values are gathered from the members' own records, and the series may have further members that aren't given here. A pair of members is compared in the methods that have both. The methods disagree on it if two put it in opposite orders, each by more than any stated margin, and it's otherwise too close to tell if one is within that margin. Signs are counted likewise. A percentage is null where the mean size is within the margin. Agreement between methods doesn't show that they're right.", "quantities": [{"quantity": "the barrier from the lowest earlier minimum on the surface to the saddle, in eV", "methods_and_checks": ["A model of a step in thermal atomic layer etching. Materials and reagents are varied systematically, so this pair needn't be a known or workable etch. A star marks what is bound to the surface. Each gas is the one written molecule, though some would condense or form dimers, as those of Al and Ga do strongly. Plane-wave PAW DFT on slabs in the DFT code, with no zero-point terms. A learned potential proposed the structures, r²SCAN+rVV10 converged them, and any other method is a single point on those. This sort of step hasn't been checked against measurements on surfaces. RPBE has no dispersion term, so can put a state that dispersion binds, as it does a large adsorbed molecule, far too high. The methods' agreement is therefore also counted without it. A search with twice the effort and another seed led DFT to a highest saddle or a product over 0.1 eV lower in 8 of 28 repeated cases (by up to 1.19 eV), and to another sort of outcome in 3. On bare oxides alone, it found a lower one in 4 of 7."], "members": [{"member": "acac", "note": "O* + Hacac → O–H* + acac*. acac is acetylacetonate. H goes to a bridging O of the same Si atom. No path was converged up to one of its minima, so a higher saddle may lie there. The reacting Si is in a strained three-membered ring, so it's probably more reactive than most of a silica surface. It's on the prepared surface, which can rebuild to a lower form. Its own record lists a doubt. It counts from the gas bound at another site.", "r²SCAN+rVV10": 1.89, "HSE06-D3(BJ)": 1.89, "rev-vdW-DF2": 1.85, "RPBE": 1.47, "ωB97M-V": 1.91}, {"member": "acnac", "note": "O* + Hacnac → O–H* + acnac*. acnac is 4-iminopent-2-en-2-olate. H goes to a bridging O of the same Si atom. No path was converged up to one of its minima, so a higher saddle may lie there. The reacting Si is in a strained three-membered ring, so it's probably more reactive than most of a silica surface. It's on the prepared surface, which can rebuild to a lower form. Its own record lists a doubt. It counts from the gas bound at another site.", "r²SCAN+rVV10": 2.03, "HSE06-D3(BJ)": 2.08, "rev-vdW-DF2": 1.98, "RPBE": 1.87, "ωB97M-V": 2.11}, {"member": "hfac", "note": "O* + Hhfac → O–H* + hfac*. hfac is hexafluoroacetylacetonate. H goes to a bridging O of the same Si atom. No path was converged up to one of its minima, so a higher saddle may lie there. The reacting Si is in a strained three-membered ring, so it's probably more reactive than most of a silica surface. It's on the prepared surface, which can rebuild to a lower form. Its own record lists a doubt. It counts from the gas bound at another site.", "r²SCAN+rVV10": 1.03, "HSE06-D3(BJ)": 1.02, "rev-vdW-DF2": 0.99, "RPBE": 1.01, "ωB97M-V": 1.06}, {"member": "tfac", "note": "O* + Htfac → O–H* + tfac*. tfac is trifluoroacetylacetonate. H goes to a bridging O of the same Si atom. No path was converged up to one of its minima, so a higher saddle may lie there. The reacting Si is in a strained three-membered ring, so it's probably more reactive than most of a silica surface. It's on the prepared surface, which can rebuild to a lower form. Its own record lists a doubt. It counts from the gas bound at another site.", "r²SCAN+rVV10": 1.53, "HSE06-D3(BJ)": 1.48, "rev-vdW-DF2": 1.46, "RPBE": 1.11, "ωB97M-V": 1.49}], "agreement": {"margin": 0.03, "all methods but RPBE": {"on_each_member's_sign": {"agree": 4, "disagree": 0}, "on_each_pair's_order": {"agree": 6, "disagree": 0}}, "all methods": {"on_each_member's_sign": {"agree": 4, "disagree": 0}, "on_each_pair's_order": {"agree": 6, "disagree": 0}}, "HSE06-D3(BJ) against r²SCAN+rVV10": {"on_each_member's_sign": {"agree": 4, "disagree": 0}, "on_each_pair's_order": {"agree": 6, "disagree": 0}, "mean_difference": -0.0025, "mean_absolute_difference_as_percent_of_the_mean_size": 1.7, "mean_absolute_difference_in_changes_between_members_as_percent_of_their_mean_size": 9.2}, "rev-vdW-DF2 against r²SCAN+rVV10": {"on_each_member's_sign": {"agree": 4, "disagree": 0}, "on_each_pair's_order": {"agree": 6, "disagree": 0}, "mean_difference": -0.05, "mean_absolute_difference_as_percent_of_the_mean_size": 3.1, "mean_absolute_difference_in_changes_between_members_as_percent_of_their_mean_size": 3.0}, "ωB97M-V against r²SCAN+rVV10": {"on_each_member's_sign": {"agree": 4, "disagree": 0}, "on_each_pair's_order": {"agree": 6, "disagree": 0}, "mean_difference": 0.0225, "mean_absolute_difference_as_percent_of_the_mean_size": 2.6, "mean_absolute_difference_in_changes_between_members_as_percent_of_their_mean_size": 11.0}, "RPBE against r²SCAN+rVV10": {"on_each_member's_sign": {"agree": 4, "disagree": 0}, "on_each_pair's_order": {"agree": 6, "disagree": 0}, "mean_difference": -0.255, "mean_absolute_difference_as_percent_of_the_mean_size": 15.7, "mean_absolute_difference_in_changes_between_members_as_percent_of_their_mean_size": 43.5}}}, {"quantity": "the largest rise on the whole way from the reactants to the products, any desorption included, in eV", "methods_and_checks": ["A model of a step in thermal atomic layer etching. Materials and reagents are varied systematically, so this pair needn't be a known or workable etch. A star marks what is bound to the surface. Each gas is the one written molecule, though some would condense or form dimers, as those of Al and Ga do strongly. Plane-wave PAW DFT on slabs in the DFT code, with no zero-point terms. A learned potential proposed the structures, r²SCAN+rVV10 converged them, and any other method is a single point on those. This sort of step hasn't been checked against measurements on surfaces. RPBE has no dispersion term, so can put a state that dispersion binds, as it does a large adsorbed molecule, far too high. The methods' agreement is therefore also counted without it. A search with twice the effort and another seed led DFT to a highest saddle or a product over 0.1 eV lower in 8 of 28 repeated cases (by up to 1.19 eV), and to another sort of outcome in 3. On bare oxides alone, it found a lower one in 4 of 7."], "members": [{"member": "acac", "note": "O* + Hacac → O–H* + acac*. acac is acetylacetonate. H goes to a bridging O of the same Si atom. No path was converged up to one of its minima, so a higher saddle may lie there. The reacting Si is in a strained three-membered ring, so it's probably more reactive than most of a silica surface. It's on the prepared surface, which can rebuild to a lower form. Its own record lists a doubt. It counts from the gas bound at another site.", "r²SCAN+rVV10": 1.89, "HSE06-D3(BJ)": 1.89, "rev-vdW-DF2": 1.85, "RPBE": 1.47, "ωB97M-V": 1.91}, {"member": "acnac", "note": "O* + Hacnac → O–H* + acnac*. acnac is 4-iminopent-2-en-2-olate. H goes to a bridging O of the same Si atom. No path was converged up to one of its minima, so a higher saddle may lie there. The reacting Si is in a strained three-membered ring, so it's probably more reactive than most of a silica surface. It's on the prepared surface, which can rebuild to a lower form. Its own record lists a doubt. It counts from the gas bound at another site.", "r²SCAN+rVV10": 2.03, "HSE06-D3(BJ)": 2.08, "rev-vdW-DF2": 1.98, "RPBE": 1.87, "ωB97M-V": 2.11}, {"member": "hfac", "note": "O* + Hhfac → O–H* + hfac*. hfac is hexafluoroacetylacetonate. H goes to a bridging O of the same Si atom. No path was converged up to one of its minima, so a higher saddle may lie there. The reacting Si is in a strained three-membered ring, so it's probably more reactive than most of a silica surface. It's on the prepared surface, which can rebuild to a lower form. Its own record lists a doubt. It counts from the gas bound at another site.", "r²SCAN+rVV10": 1.03, "HSE06-D3(BJ)": 1.02, "rev-vdW-DF2": 0.99, "RPBE": 1.12, "ωB97M-V": 1.06}, {"member": "tfac", "note": "O* + Htfac → O–H* + tfac*. tfac is trifluoroacetylacetonate. H goes to a bridging O of the same Si atom. No path was converged up to one of its minima, so a higher saddle may lie there. The reacting Si is in a strained three-membered ring, so it's probably more reactive than most of a silica surface. It's on the prepared surface, which can rebuild to a lower form. Its own record lists a doubt. It counts from the gas bound at another site.", "r²SCAN+rVV10": 1.53, "HSE06-D3(BJ)": 1.48, "rev-vdW-DF2": 1.46, "RPBE": 1.18, "ωB97M-V": 1.49}], "agreement": {"margin": 0.03, "all methods but RPBE": {"on_each_member's_sign": {"agree": 4, "disagree": 0}, "on_each_pair's_order": {"agree": 6, "disagree": 0}}, "all methods": {"on_each_member's_sign": {"agree": 4, "disagree": 0}, "on_each_pair's_order": {"agree": 6, "disagree": 0}}, "HSE06-D3(BJ) against r²SCAN+rVV10": {"on_each_member's_sign": {"agree": 4, "disagree": 0}, "on_each_pair's_order": {"agree": 6, "disagree": 0}, "mean_difference": -0.0025, "mean_absolute_difference_as_percent_of_the_mean_size": 1.7, "mean_absolute_difference_in_changes_between_members_as_percent_of_their_mean_size": 9.2}, "rev-vdW-DF2 against r²SCAN+rVV10": {"on_each_member's_sign": {"agree": 4, "disagree": 0}, "on_each_pair's_order": {"agree": 6, "disagree": 0}, "mean_difference": -0.05, "mean_absolute_difference_as_percent_of_the_mean_size": 3.1, "mean_absolute_difference_in_changes_between_members_as_percent_of_their_mean_size": 3.0}, "ωB97M-V against r²SCAN+rVV10": {"on_each_member's_sign": {"agree": 4, "disagree": 0}, "on_each_pair's_order": {"agree": 6, "disagree": 0}, "mean_difference": 0.0225, "mean_absolute_difference_as_percent_of_the_mean_size": 2.6, "mean_absolute_difference_in_changes_between_members_as_percent_of_their_mean_size": 11.0}, "RPBE against r²SCAN+rVV10": {"on_each_member's_sign": {"agree": 4, "disagree": 0}, "on_each_pair's_order": {"agree": 6, "disagree": 0}, "mean_difference": -0.21, "mean_absolute_difference_as_percent_of_the_mean_size": 15.7, "mean_absolute_difference_in_changes_between_members_as_percent_of_their_mean_size": 51.2}}}, {"quantity": "the saddle's energy from the gas, in eV", "methods_and_checks": ["A model of a step in thermal atomic layer etching. Materials and reagents are varied systematically, so this pair needn't be a known or workable etch. A star marks what is bound to the surface. Each gas is the one written molecule, though some would condense or form dimers, as those of Al and Ga do strongly. Plane-wave PAW DFT on slabs in the DFT code, with no zero-point terms. A learned potential proposed the structures, r²SCAN+rVV10 converged them, and any other method is a single point on those. This sort of step hasn't been checked against measurements on surfaces. RPBE has no dispersion term, so can put a state that dispersion binds, as it does a large adsorbed molecule, far too high. The methods' agreement is therefore also counted without it. A search with twice the effort and another seed led DFT to a highest saddle or a product over 0.1 eV lower in 8 of 28 repeated cases (by up to 1.19 eV), and to another sort of outcome in 3. On bare oxides alone, it found a lower one in 4 of 7."], "members": [{"member": "acac", "note": "O* + Hacac → O–H* + acac*. acac is acetylacetonate. H goes to a bridging O of the same Si atom. No path was converged up to one of its minima, so a higher saddle may lie there. The reacting Si is in a strained three-membered ring, so it's probably more reactive than most of a silica surface. It's on the prepared surface, which can rebuild to a lower form. Its own record lists a doubt.", "r²SCAN+rVV10": 0.08, "HSE06-D3(BJ)": 0.12, "rev-vdW-DF2": 0.23, "RPBE": 1.18, "ωB97M-V": 0.1}, {"member": "acnac", "note": "O* + Hacnac → O–H* + acnac*. acnac is 4-iminopent-2-en-2-olate. H goes to a bridging O of the same Si atom. No path was converged up to one of its minima, so a higher saddle may lie there. The reacting Si is in a strained three-membered ring, so it's probably more reactive than most of a silica surface. It's on the prepared surface, which can rebuild to a lower form. Its own record lists a doubt.", "r²SCAN+rVV10": -0.27, "HSE06-D3(BJ)": -0.19, "rev-vdW-DF2": -0.12, "RPBE": 0.98, "ωB97M-V": -0.23}, {"member": "hfac", "note": "O* + Hhfac → O–H* + hfac*. hfac is hexafluoroacetylacetonate. H goes to a bridging O of the same Si atom. No path was converged up to one of its minima, so a higher saddle may lie there. The reacting Si is in a strained three-membered ring, so it's probably more reactive than most of a silica surface. It's on the prepared surface, which can rebuild to a lower form. Its own record lists a doubt.", "r²SCAN+rVV10": -0.04, "HSE06-D3(BJ)": 0.11, "rev-vdW-DF2": 0.13, "RPBE": 1.12, "ωB97M-V": 0.08}, {"member": "tfac", "note": "O* + Htfac → O–H* + tfac*. tfac is trifluoroacetylacetonate. H goes to a bridging O of the same Si atom. No path was converged up to one of its minima, so a higher saddle may lie there. The reacting Si is in a strained three-membered ring, so it's probably more reactive than most of a silica surface. It's on the prepared surface, which can rebuild to a lower form. Its own record lists a doubt.", "r²SCAN+rVV10": 0.08, "HSE06-D3(BJ)": 0.12, "rev-vdW-DF2": 0.22, "RPBE": 1.18, "ωB97M-V": 0.03}], "agreement": {"margin": 0.03, "all methods but RPBE": {"on_each_member's_sign": {"agree": 2, "disagree": 1, "too_close_to_tell": 1}, "on_each_pair's_order": {"agree": 3, "disagree": 1, "too_close_to_tell": 2}}, "all methods": {"on_each_member's_sign": {"agree": 1, "disagree": 2, "too_close_to_tell": 1}, "on_each_pair's_order": {"agree": 3, "disagree": 1, "too_close_to_tell": 2}}, "HSE06-D3(BJ) against r²SCAN+rVV10": {"on_each_member's_sign": {"agree": 3, "disagree": 1}, "on_each_pair's_order": {"agree": 3, "disagree": 0, "too_close_to_tell": 3}, "mean_difference": 0.0775, "mean_absolute_difference_as_percent_of_the_mean_size": 66.0, "mean_absolute_difference_in_changes_between_members_as_percent_of_their_mean_size": 31.6}, "rev-vdW-DF2 against r²SCAN+rVV10": {"on_each_member's_sign": {"agree": 3, "disagree": 1}, "on_each_pair's_order": {"agree": 5, "disagree": 0, "too_close_to_tell": 1}, "mean_difference": 0.153, "mean_absolute_difference_as_percent_of_the_mean_size": 129.8, "mean_absolute_difference_in_changes_between_members_as_percent_of_their_mean_size": 7.7}, "ωB97M-V against r²SCAN+rVV10": {"on_each_member's_sign": {"agree": 2, "disagree": 1, "too_close_to_tell": 1}, "on_each_pair's_order": {"agree": 3, "disagree": 1, "too_close_to_tell": 2}, "mean_difference": 0.0325, "mean_absolute_difference_as_percent_of_the_mean_size": 48.9, "mean_absolute_difference_in_changes_between_members_as_percent_of_their_mean_size": 45.3}, "RPBE against r²SCAN+rVV10": {"on_each_member's_sign": {"agree": 2, "disagree": 2}, "on_each_pair's_order": {"agree": 5, "disagree": 0, "too_close_to_tell": 1}, "mean_difference": 1.15, "mean_absolute_difference_as_percent_of_the_mean_size": 980.9, "mean_absolute_difference_in_changes_between_members_as_percent_of_their_mean_size": 43.6}}}, {"quantity": "the adsorption energy, in eV", "methods_and_checks": ["A model of a step in thermal atomic layer etching. Materials and reagents are varied systematically, so this pair needn't be a known or workable etch. A star marks what is bound to the surface. Each gas is the one written molecule, though some would condense or form dimers, as those of Al and Ga do strongly. Plane-wave PAW DFT on slabs in the DFT code, with no zero-point terms. A learned potential proposed the structures, r²SCAN+rVV10 converged them, and any other method is a single point on those. This sort of step hasn't been checked against measurements on surfaces. RPBE has no dispersion term, so can put a state that dispersion binds, as it does a large adsorbed molecule, far too high. The methods' agreement is therefore also counted without it. A search with twice the effort and another seed led DFT to a highest saddle or a product over 0.1 eV lower in 8 of 28 repeated cases (by up to 1.19 eV), and to another sort of outcome in 3. On bare oxides alone, it found a lower one in 4 of 7."], "members": [{"member": "acac", "note": "O* + Hacac → O–H* + acac*. acac is acetylacetonate. The reacting Si is in a strained three-membered ring, so it's probably more reactive than most of a silica surface. It's on the prepared surface, which can rebuild to a lower form. Its own record lists a doubt.", "r²SCAN+rVV10": -1.81, "HSE06-D3(BJ)": -1.77, "rev-vdW-DF2": -1.62, "RPBE": -0.29, "ωB97M-V": -1.81}, {"member": "acnac", "note": "O* + Hacnac → O–H* + acnac*. acnac is 4-iminopent-2-en-2-olate. The reacting Si is in a strained three-membered ring, so it's probably more reactive than most of a silica surface. It's on the prepared surface, which can rebuild to a lower form. Its own record lists a doubt.", "r²SCAN+rVV10": -2.31, "HSE06-D3(BJ)": -2.27, "rev-vdW-DF2": -2.11, "RPBE": -0.9, "ωB97M-V": -2.33}, {"member": "hfac", "note": "O* + Hhfac → O–H* + hfac*. hfac is hexafluoroacetylacetonate. The reacting Si is in a strained three-membered ring, so it's probably more reactive than most of a silica surface. It's on the prepared surface, which can rebuild to a lower form. Its own record lists a doubt.", "r²SCAN+rVV10": -1.07, "HSE06-D3(BJ)": -0.91, "rev-vdW-DF2": -0.86, "RPBE": 0.1, "ωB97M-V": -0.99}, {"member": "tfac", "note": "O* + Htfac → O–H* + tfac*. tfac is trifluoroacetylacetonate. The reacting Si is in a strained three-membered ring, so it's probably more reactive than most of a silica surface. It's on the prepared surface, which can rebuild to a lower form. Its own record lists a doubt.", "r²SCAN+rVV10": -1.45, "HSE06-D3(BJ)": -1.36, "rev-vdW-DF2": -1.24, "RPBE": 0.08, "ωB97M-V": -1.46}], "agreement": {"margin": 0.03, "all methods but RPBE": {"on_each_member's_sign": {"agree": 4, "disagree": 0}, "on_each_pair's_order": {"agree": 6, "disagree": 0}}, "all methods": {"on_each_member's_sign": {"agree": 2, "disagree": 2}, "on_each_pair's_order": {"agree": 5, "disagree": 0, "too_close_to_tell": 1}}, "HSE06-D3(BJ) against r²SCAN+rVV10": {"on_each_member's_sign": {"agree": 4, "disagree": 0}, "on_each_pair's_order": {"agree": 6, "disagree": 0}, "mean_difference": 0.0825, "mean_absolute_difference_as_percent_of_the_mean_size": 5.0, "mean_absolute_difference_in_changes_between_members_as_percent_of_their_mean_size": 10.0}, "rev-vdW-DF2 against r²SCAN+rVV10": {"on_each_member's_sign": {"agree": 4, "disagree": 0}, "on_each_pair's_order": {"agree": 6, "disagree": 0}, "mean_difference": 0.203, "mean_absolute_difference_as_percent_of_the_mean_size": 12.2, "mean_absolute_difference_in_changes_between_members_as_percent_of_their_mean_size": 1.7}, "ωB97M-V against r²SCAN+rVV10": {"on_each_member's_sign": {"agree": 4, "disagree": 0}, "on_each_pair's_order": {"agree": 6, "disagree": 0}, "mean_difference": 0.0125, "mean_absolute_difference_as_percent_of_the_mean_size": 1.7, "mean_absolute_difference_in_changes_between_members_as_percent_of_their_mean_size": 7.6}, "RPBE against r²SCAN+rVV10": {"on_each_member's_sign": {"agree": 2, "disagree": 2}, "on_each_pair's_order": {"agree": 5, "disagree": 0, "too_close_to_tell": 1}, "mean_difference": 1.41, "mean_absolute_difference_as_percent_of_the_mean_size": 84.8, "mean_absolute_difference_in_changes_between_members_as_percent_of_their_mean_size": 29.2}}}, {"quantity": "the reaction energy, in eV", "methods_and_checks": ["A model of a step in thermal atomic layer etching. Materials and reagents are varied systematically, so this pair needn't be a known or workable etch. A star marks what is bound to the surface. Each gas is the one written molecule, though some would condense or form dimers, as those of Al and Ga do strongly. Plane-wave PAW DFT on slabs in the DFT code, with no zero-point terms. A learned potential proposed the structures, r²SCAN+rVV10 converged them, and any other method is a single point on those. This sort of step hasn't been checked against measurements on surfaces. RPBE has no dispersion term, so can put a state that dispersion binds, as it does a large adsorbed molecule, far too high. The methods' agreement is therefore also counted without it. A search with twice the effort and another seed led DFT to a highest saddle or a product over 0.1 eV lower in 8 of 28 repeated cases (by up to 1.19 eV), and to another sort of outcome in 3. On bare oxides alone, it found a lower one in 4 of 7."], "members": [{"member": "acac", "note": "O* + Hacac → O–H* + acac*. acac is acetylacetonate. The reacting Si is in a strained three-membered ring, so it's probably more reactive than most of a silica surface. It's on the prepared surface, which can rebuild to a lower form. The surface after is in the lowest form that was found with the ligand on that atom, and not the path's own. The surface's own O may have changed sites or bonds in it. Its own record lists a doubt. ", "r²SCAN+rVV10": -2.44, "rev-vdW-DF2": -2.05, "RPBE": -0.53, "HSE06-D3(BJ)": -2.38, "ωB97M-V": -2.44}, {"member": "acnac", "note": "O* + Hacnac → O–H* + acnac*. acnac is 4-iminopent-2-en-2-olate. The reacting Si is in a strained three-membered ring, so it's probably more reactive than most of a silica surface. It's on the prepared surface, which can rebuild to a lower form. The surface after is in the lowest form that was found with the ligand on that atom, and not the path's own. The surface's own O may have changed sites or bonds in it. Its own record lists a doubt. ", "r²SCAN+rVV10": -2.8, "rev-vdW-DF2": -2.43, "RPBE": -0.95, "HSE06-D3(BJ)": -2.81, "ωB97M-V": -2.77}, {"member": "hfac", "note": "O* + Hhfac → O–H* + hfac*. hfac is hexafluoroacetylacetonate. The reacting Si is in a strained three-membered ring, so it's probably more reactive than most of a silica surface. It's on the prepared surface, which can rebuild to a lower form. The surface after is in the lowest form that was found with the ligand on that atom, and not the path's own. The surface's own O may have changed sites or bonds in it. Its own record lists a doubt. ", "r²SCAN+rVV10": -2.13, "rev-vdW-DF2": -1.72, "RPBE": -0.31, "HSE06-D3(BJ)": -2.01, "ωB97M-V": -2.0}, {"member": "tfac", "note": "O* + Htfac → O–H* + tfac*. tfac is trifluoroacetylacetonate. The reacting Si is in a strained three-membered ring, so it's probably more reactive than most of a silica surface. It's on the prepared surface, which can rebuild to a lower form. The surface after is in the lowest form that was found with the ligand on that atom, and not the path's own. The surface's own O may have changed sites or bonds in it. Its own record lists a doubt. ", "r²SCAN+rVV10": -2.35, "rev-vdW-DF2": -1.97, "RPBE": -0.6, "HSE06-D3(BJ)": -2.3, "ωB97M-V": -2.31}], "agreement": {"margin": 0.03, "all methods but RPBE": {"on_each_member's_sign": {"agree": 4, "disagree": 0}, "on_each_pair's_order": {"agree": 6, "disagree": 0}}, "all methods": {"on_each_member's_sign": {"agree": 4, "disagree": 0}, "on_each_pair's_order": {"agree": 5, "disagree": 1}}, "rev-vdW-DF2 against r²SCAN+rVV10": {"on_each_member's_sign": {"agree": 4, "disagree": 0}, "on_each_pair's_order": {"agree": 6, "disagree": 0}, "mean_difference": 0.387, "mean_absolute_difference_as_percent_of_the_mean_size": 15.9, "mean_absolute_difference_in_changes_between_members_as_percent_of_their_mean_size": 6.2}, "HSE06-D3(BJ) against r²SCAN+rVV10": {"on_each_member's_sign": {"agree": 4, "disagree": 0}, "on_each_pair's_order": {"agree": 6, "disagree": 0}, "mean_difference": 0.055, "mean_absolute_difference_as_percent_of_the_mean_size": 2.5, "mean_absolute_difference_in_changes_between_members_as_percent_of_their_mean_size": 19.0}, "ωB97M-V against r²SCAN+rVV10": {"on_each_member's_sign": {"agree": 4, "disagree": 0}, "on_each_pair's_order": {"agree": 6, "disagree": 0}, "mean_difference": 0.05, "mean_absolute_difference_as_percent_of_the_mean_size": 2.1, "mean_absolute_difference_in_changes_between_members_as_percent_of_their_mean_size": 19.0}, "RPBE against r²SCAN+rVV10": {"on_each_member's_sign": {"agree": 4, "disagree": 0}, "on_each_pair's_order": {"agree": 5, "disagree": 1}, "mean_difference": 1.83, "mean_absolute_difference_as_percent_of_the_mean_size": 75.4, "mean_absolute_difference_in_changes_between_members_as_percent_of_their_mean_size": 24.3}}}]}